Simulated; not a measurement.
{"formula": "NaBa2AlP3", "space_group": "C2/m", "property": "Bader charges", "method": {"name": "r²SCAN+rVV10, with Bader's analysis of the density", "program": "our DFT code", "known_error": "In our tests on over 100 crystals, our DFT code's and VASP's mean charges of an element differed by 0.01 e in the median, and by about 0.3 e at most, in perchlorates, where our DFT code's match a calculation with all the electrons."}, "notes": ["Sites are numbered by element in the order of the structure's list, and are given only where an element's atoms differ by 0.05 e or more.", "A Bader charge is not an oxidation state: in a salt it's usually smaller, and in an alloy it also counts how the atoms share the space.", "Our own script averages the atoms' charges, and gives any maximum of the density on a bond between two like atoms of a non-metal or metalloid to those atoms."], "caution": "The crystal's structure or ground state is in some doubt; see the notes after the results.", "values": {"mean_charges_e": {"Na": 0.82, "Ba": 1.32, "Al": 2.06, "P": -1.84}, "charges_of_unlike_sites_e": {"Al1": 2.0, "Al2": 2.11, "P1": -1.34, "P2": -2.06, "P3": -2.11, "P4": -1.27, "P5": -2.13}, "mean_basin_volumes_Å3": {"Na": 10.8, "Ba": 27.4, "Al": 6.9, "P": 37.5}}, "structure": {"cell": {"a": 13.816, "b": 9.311, "c": 12.074, "beta": 107.51}, "sites": [["Na", "4g", 0, 0.2007, 0], ["Na", "4i", 0.1461, 0, 0.2245], ["Ba", "4e", 0.25, 0.25, 0], ["Ba", "4f", 0.25, 0.25, 0.5], ["Ba", "8j", 0.0289, 0.2763, 0.6865], ["Al", "4i", 0.1962, 0, 0.7382], ["Al", "4i", 0.4075, 0, 0.8838], ["P", "4i", 0.085, 0, 0.5191], ["P", "4i", 0.0872, 0, 0.8621], ["P", "4i", 0.4162, 0, 0.0886], ["P", "4i", 0.416, 0, 0.4864], ["P", "8j", 0.1855, 0.302, 0.2267]], "relaxed_in": "r²SCAN+rVV10", "starting_structure": "a guess, made by putting other elements into another crystal's structure, and relaxing or resizing it with learned potentials"}, "ground_state": {"method": "r²SCAN+rVV10", "program": "our DFT code", "energy_above_hull_meV_per_atom": 0, "magnetic_order": "none"}, "notes_on_the_results": {"notes": ["The remaining notes are on the crystal's structure and ground state.", "In r²SCAN+rVV10, a gap as narrow as this crystal's is often half the real one, or less."]}, "run_times": {"this_property": ["Our DFT code, r²SCAN+rVV10 single point with Bader charges (28 atoms, 63 k-points): 13 s on 16 vCPUs (AMD EPYC)."]}}